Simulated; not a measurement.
{"series": "Adsorption of compounds of C on bare rutile SnO₂(110)", "what_changes": "the ligands", "about": "These values are gathered from the members' own records, and the series may have further members that aren't given here. A pair of members is compared in the methods that have both. The methods disagree on it if two put it in opposite orders, each by more than any stated margin, and it's otherwise too close to tell if one is within that margin. Signs are counted likewise. A percentage is null where the mean size is within the margin. Agreement between methods doesn't show that they're right.", "quantities": [{"quantity": "adsorption energy, in eV", "methods_and_checks": ["Plane-wave PAW DFT, with one adsorbate in a periodic slab's cell. A learned potential proposed the poses, r²SCAN+rVV10 relaxed the best, and the other functionals took its lowest structure, which they relaxed again on metals and left as it was elsewhere, so another form may be lower in them. Each value is for the lowest structure found in which the adsorbate stays whole, counted from the clean slab and the free adsorbate, and is negative for binding. A member that reacted in every start, or in effect in its lowest structure, is missing. Reactions weren't searched for and no barrier was calculated, so a member with no remark on a lower product may be only metastable too. Members can also differ in their cell, as each one's coverage shows, and unlike surfaces in their slab's thickness and in how fully they're ended."], "members": [{"member": "CH4", "note": "0.8 per nm²; no bond to the surface", "r²SCAN+rVV10": -0.41, "rev-vdW-DF2": -0.29, "RPBE-D3": -0.25, "HSE06-D3": -0.41, "ωB97M-V": -0.44}, {"member": "CHF3", "note": "0.8 per nm²; F partly bonded to the surface's Sn at 2.43 Å; its class is unchecked against measurements", "r²SCAN+rVV10": -0.78, "rev-vdW-DF2": -0.54, "RPBE-D3": -0.38, "HSE06-D3": -0.61, "ωB97M-V": -0.81}, {"member": "CF4", "note": "0.8 per nm²; no bond to the surface; its class is unchecked against measurements", "r²SCAN+rVV10": -0.47, "rev-vdW-DF2": -0.28, "RPBE-D3": -0.14, "HSE06-D3": -0.32, "ωB97M-V": -0.48}], "agreement": {"margin": 0.05, "all methods": {"on_each_member's_sign": {"agree": 3, "disagree": 0}, "on_each_pair's_order": {"agree": 2, "disagree": 1}}, "rev-vdW-DF2 against r²SCAN+rVV10": {"on_each_member's_sign": {"agree": 3, "disagree": 0}, "on_each_pair's_order": {"agree": 2, "disagree": 0, "too_close_to_tell": 1}, "mean_difference": 0.183, "mean_absolute_difference_as_percent_of_the_mean_size": 33.1, "mean_absolute_difference_in_changes_between_members_as_percent_of_their_mean_size": 32.4}, "RPBE-D3 against r²SCAN+rVV10": {"on_each_member's_sign": {"agree": 3, "disagree": 0}, "on_each_pair's_order": {"agree": 2, "disagree": 1}, "mean_difference": 0.297, "mean_absolute_difference_as_percent_of_the_mean_size": 53.6, "mean_absolute_difference_in_changes_between_members_as_percent_of_their_mean_size": 64.9}, "HSE06-D3 against r²SCAN+rVV10": {"on_each_member's_sign": {"agree": 3, "disagree": 0}, "on_each_pair's_order": {"agree": 2, "disagree": 1}, "mean_difference": 0.107, "mean_absolute_difference_as_percent_of_the_mean_size": 19.3, "mean_absolute_difference_in_changes_between_members_as_percent_of_their_mean_size": 45.9}, "ωB97M-V against r²SCAN+rVV10": {"on_each_member's_sign": {"agree": 3, "disagree": 0}, "on_each_pair's_order": {"agree": 2, "disagree": 0, "too_close_to_tell": 1}, "mean_difference": -0.0233, "mean_absolute_difference_as_percent_of_the_mean_size": 4.2, "mean_absolute_difference_in_changes_between_members_as_percent_of_their_mean_size": 5.4}}}]}